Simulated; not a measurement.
{"formula": "Zr6AlSn", "space_group": "P4/mmm", "property": "plasma frequency and Fermi velocity", "method": {"name": "r²SCAN", "program": "The DFT code and BoltzTraP2 26.3.1", "known_error": "In our tests on 28 metals, its plasma frequencies missed the measured ones by 13% in the median and were mostly too high, most of all in the magnets Fe and FeSn, at 1.7 and 2.6 times the measured."}, "notes": ["BoltzTraP2 interpolated the bands from 1903 irreducible k-points. The sums over the Fermi surface are at 300 K, without spin–orbit coupling. The plasma frequency is Drude's, unscreened. All electrons are taken to have one mean free path λ, which isn't calculated. Correlations that make electrons heavier are left out."], "caution": "The crystal's structure or ground state is in some doubt; see the notes after the results.", "values": {"plasma_frequency_eV": 3.02, "rms_fermi_velocity_1e5_m_per_s": 3.04, "resistivity_times_mean_free_path_1e-16_ohm_m2": 18.3, "lowest_plasma_frequency_eV": 2.88, "highest_plasma_frequency_eV": 3.1, "resistivity_times_mean_free_path_along_best_axis_1e-16_ohm_m2": 17.8, "resistivity_times_mean_free_path_along_worst_axis_1e-16_ohm_m2": 19.4}, "structure": {"cell": {"a": 4.374, "c": 9.032}, "sites": [["Zr", "1a", 0, 0, 0], ["Zr", "1b", 0, 0, 0.5], ["Zr", "4i", 0, 0.5, 0.2406], ["Al", "1c", 0.5, 0.5, 0], ["Sn", "1d", 0.5, 0.5, 0.5]], "relaxed_in": "r²SCAN", "starting_structure": "a guess, made by putting other elements into another crystal's structure, and relaxing or resizing it with learned potentials"}, "ground_state": {"method": "r²SCAN", "program": "dft", "energy_above_hull_meV_per_atom": 25, "magnetic_order": "none"}, "notes_on_the_results": {"notes": ["The plasma frequency is 3.10 eV in the ab plane and 2.88 along c, with a root mean square of 3.02. On their own k-mesh, these sums have 0.82 states per eV and atom at the Fermi level.", "The resistivity times λ is 17.8 × 10⁻¹⁶ Ω m² in the ab plane and 19.4 along c, with a harmonic mean of 18.3.", "The remaining notes are on the crystal's structure and ground state.", "Learned potentials relaxed some other structures of this formula and put them higher, and DFT didn't calculate them, so one may still be lower."]}, "run_times": {"this_property": ["r²SCAN single point with band energies, 2 runs (8 atoms, 294 k-points): 17 s (bands at 56 k-points) and 20 s (bands at 126 k-points) on 4 vCPUs (AMD EPYC).", "r²SCAN single point with band energies, 7 runs (8 atoms, 294 k-points): from 10 s (bands at 288 k-points) to 28 s (bands at 1,903 k-points) on 16 vCPUs (AMD EPYC), summing to 97 s.", "BoltzTraP2, band interpolation and Boltzmann transport, 5 runs (8 atoms, 8 bands): from 4 s (56 irreducible k-points) to 32 s (1,903 irreducible k-points) on 4 vCPUs (AMD EPYC), summing to 53 s.", "Together these used 32 vCPU-minutes."]}}